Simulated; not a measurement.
{"series": "Pt clusters on TiN(111), with a full layer of F in the places of the next N", "what_changes": "the number of atoms", "about": "These values are gathered from the members' own records, and the series may have further members that aren't given here. A pair of members is compared in the methods that have both. The methods disagree on it if two put it in opposite orders, each by more than any stated margin, and it's otherwise too close to tell if one is within that margin. Signs are counted likewise. A percentage is null where the mean size is within the margin. Agreement between methods doesn't show that they're right.", "quantities": [{"quantity": "energy per atom over the bulk metal, in eV", "methods_and_checks": ["Slab DFT in our DFT code, on the lowest flat and heaped clusters that a search with learned potentials and DFT found. Each semilocal method relaxed those, and any hybrid's or VASP's values are single points. A positive binding is a gain. One that breaks or much stretches a bond of the slab counts as reacted, and is used only where no other was found, or where most clusters react. A cluster is heaped if an atom sits on top of others, or stands over 1.2 Å above one and clearly further from the slab, so an upright one counts. Any other is called flat, and can be tilted, puckered or even three-dimensional. Either may be a saddle. This method missed our own marks against measurements. In r²SCAN+rVV10, dimers' binding on metals had a median error of 47% (0.09 eV; always guessing the measured median gives 34%), too strong in 6 of 14, with the right sign in 10 of 11 changes over 0.1 eV. Lone atoms' binding, nearly all on metals, had a median error of 26% (0.53 eV; always guessing the measured median gives 15%), too strong in 21 of 26, with the right sign in 48 of 62 changes over 0.1 eV. Whether the flat cluster of six is the lower gave the observed wetting in 50 of 59 pairs, and wrongly said 'wets' in 9 and 'does not wet' in 0, while guessing that metals alone are wetted gets 50. No nitride, silica or passivated face was among these. The search can miss a form's lowest cluster, and the slab, its mesh or a sheet's cell can be too small. A search of twice the effort from another seed, on 25 random pairs whose surface mostly stays intact, ended over 0.1 eV lower for 8 of 129 structures and as much higher for 1 (by at most 1.2 eV, or 11% of that one's binding against free atoms). It found 6 forms that the first hadn't, and missed 3. With a denser mesh (and a metal one layer thicker) or a wider sheet, the binding per atom of 12 clusters of four against free atoms moved by at most 0.09 eV (2%). Heaped less flat moved by at most 0.11 eV (10% of its mean size), but for one case whose new search missed the lowest heap, by 2.0 eV."], "members": [{"member": "2 atoms", "note": "The surface reacts, and a lower structure may well have been missed.", "r²SCAN+rVV10": 1.61, "RPBE": 0.87, "PBEsol": 1.91}, {"member": "3 atoms", "note": "The surface reacts, and a lower structure may well have been missed.", "r²SCAN+rVV10": 1.17, "RPBE": 0.66, "PBEsol": 1.4}], "agreement": {"margin": 0.04, "all methods": {"on_each_member's_sign": {"agree": 2, "disagree": 0}, "on_each_pair's_order": {"agree": 1, "disagree": 0}}, "RPBE against r²SCAN+rVV10": {"on_each_member's_sign": {"agree": 2, "disagree": 0}, "on_each_pair's_order": {"agree": 1, "disagree": 0}, "mean_difference": -0.625, "mean_absolute_difference_as_percent_of_the_mean_size": 45.0, "mean_absolute_difference_in_changes_between_members_as_percent_of_their_mean_size": 52.3}, "PBEsol against r²SCAN+rVV10": {"on_each_member's_sign": {"agree": 2, "disagree": 0}, "on_each_pair's_order": {"agree": 1, "disagree": 0}, "mean_difference": 0.265, "mean_absolute_difference_as_percent_of_the_mean_size": 19.1, "mean_absolute_difference_in_changes_between_members_as_percent_of_their_mean_size": 15.9}}}]}